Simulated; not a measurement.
{"formula": "Cu2WTe4", "space_group": "P-42m", "property": "orbital make-up of the electronic states", "method": {"name": "r²SCAN+rVV10, with Löwdin's projections of the states", "program": "our DFT code", "known_error": "In our tests on 61 crystals, our DFT code and VASP agreed within 0.05 eV on a centre and 1 point on a share nine times in ten, but another choice of orbitals often changes a share by 10 to 60% of itself, and typically moves a centre by 0.1 eV, or by 0.3 for an early metal's d and 0.7 for a metal's p."}, "notes": ["Our DFT code projects the states on free atoms' orbitals, made orthogonal by Löwdin's method, and our own script averages over energy, so counts and shares are approximate.", "A shell's centre is the mean energy of the middle 80% of its filled states, over all its element's atoms, and its marks are the means around their 10% and 90% points. Its count includes its share of the bonds, so a formally empty shell has one too.", "Energies are from the valence-band top, and states are counted down to −12 eV, or −17 for W 5d, Te 5s and Te 5p. A shell may have gaps between its marks, so its centre is a mean and needn't be a level. Weight in a distant band can pull a mark far out, and the centre too.", "The shares of the highest filled and the lowest empty state are means over any states that are degenerate with them. Those within 0.3 eV can differ, since a flatter band nearby can outweigh that state.", "The rest of the states lies in shells that aren't named, such as most elements' outer s, or in no orbital, as between the atoms. Most metals' empty p shells aren't projected on, so their neighbours' counts and shares take in part of that weight.", "These states are calculated without spin–orbit coupling, which would split Te 5p and W 5d.", "The remaining notes are on the crystal's structure and ground state.", "r²SCAN+rVV10 puts Cu's and Ag's filled d levels too high, so such a compound's gap is typically 0.6 to 1.1 eV too narrow, and can close."], "values": {"filled_shells": {"Cu 3d": {"electrons_per_atom": 9.7, "centre_eV": -3.02, "lower_mark_eV": -4.1, "upper_mark_eV": -1.8}, "W 5d": {"electrons_per_atom": 5.0, "centre_eV": -3.06, "lower_mark_eV": null, "upper_mark_eV": -1.5}, "Te 5s": {"electrons_per_atom": 1.8, "centre_eV": -11.4, "lower_mark_eV": -12.1, "upper_mark_eV": -7.3}, "Te 5p": {"electrons_per_atom": 4.3, "centre_eV": -2.94, "lower_mark_eV": -5.0, "upper_mark_eV": -0.8}}, "shares_within_0.3_eV_of_the_valence_band_top_percent": {"Te 5p": 80, "Cu 3d": 16, "W 5d": 1, "the rest": 3}, "shares_within_0.3_eV_of_the_conduction_band_bottom_percent": {"W 5d": 48, "Te 5p": 38, "Cu 3d": 7, "Te 5s": 2, "the rest": 5}, "shares_of_the_highest_filled_state_percent": {"Te 5p": 78, "Cu 3d": 19, "the rest": 3}, "shares_of_the_lowest_empty_state_percent": {"W 5d": 42, "Te 5p": 40, "Cu 3d": 9, "Te 5s": 3, "the rest": 6}}, "structure": {"cell": {"a": 5.734, "c": 6.03}, "sites": [["Cu", "2e", 0.5, 0, 0], ["W", "1a", 0, 0, 0], ["Te", "4n", 0.2499, 0.2499, 0.2611]], "relaxed_in": "r²SCAN+rVV10", "starting_structure": "a guess, made by putting other elements into another crystal's structure, and relaxing or resizing it with learned potentials"}, "ground_state": {"method": "r²SCAN+rVV10", "program": "our DFT code", "energy_above_hull_meV_per_atom": 45, "magnetic_order": "none"}, "notes_on_the_results": {"notes": ["Part of W 5d lies far down, among the s bands, which pull its lower mark down to −6.5 eV, so that isn't given as a value.", "The remaining notes are on the crystal's structure and ground state.", "Another structure of this formula, one built by analogy with a form of Cu₂WSe₄, in space group I-42m, lies 10 meV per atom below the crystal."]}, "run_times": {"this_property": ["Our DFT code, r²SCAN+rVV10 single point with density of states (7 atoms, 5×5×5 k-mesh, 900-point k-mesh for the density of states): 12 s on 16 vCPUs (AMD EPYC)."]}}